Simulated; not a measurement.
{"series": "Thermal ALD on TaSi₂(10-12) from TaF5", "what_changes": "the co-reactant", "about": "These values are gathered from the members' own records, and the series may have further members that aren't given here. A pair of members is compared in the methods that have both. The methods disagree on it if two put it in opposite orders, each by more than any stated margin, and it's otherwise too close to tell if one is within that margin. Signs are counted likewise. A percentage is null where the mean size is within the margin. Agreement between methods doesn't show that they're right.", "quantities": [{"quantity": "the lowest temperature at which the film grows, limited or not, in K", "methods_and_checks": ["Our own mean-field simulations of thermal ALD on one face of the film, every 25 °C from 50 to 650 °C, with rate constants from plane-wave DFT: rev-vdW-DF2's structures and vibrations, and each functional's single points. Doses are 10 Pa of the precursor for 2 s and 100 Pa of each co-reactant for 10 s. optB88-vdW is close kin to rev-vdW-DF2, and RPBE has no dispersion, which can give a molecule a false barrier to landing. The model has only the film's own surface and buries free carbon only where a quantity says so, so it can miss the decomposition that ends a real window. It assumes that by-products never return, so that an uphill cycle can run, that a dose of Si or B limits itself, and that just one layer of a compound film can react in a cycle, and mixes freely. It also assumes that H and a co-reactant's own species don't crowd the precursor's, though in DFT's layers they do. Many windows rest on that, so a note gives rev-vdW-DF2's value with shared crowding where it differs. Each cycle has its own list of steps, whose choice can change a carbon-bearing precursor's growth hundreds of times, and decide whether there is any. A full layer can jam, since a step's products need their whole size in it, which can give a false lack of growth. Growth can be very sensitive to those sizes: making one residue 7% smaller cut one cycle's a hundredfold, and giving fragments that differ only in H their own sizes, in place of one, moved some onsets by over 200 K, in several functionals alike. Growth counts as the film's where it's near its composition, the precursor doesn't go on depositing with its residues, and no one foreign solid stays favoured, with over one atom a nm² of its foreign elements on the face, through all the doses (in unlimited growth, the precursor's) of the last cycle, or of most of the last ones where they swing. One usually is after some dose, so a real film may be impure. Growth doesn't count as self-limited where a longer dose of the precursor, or of a co-reactant with Al or Zn, was found to raise the deposit steeply, to several layers. All four functionals put every checked deposition from a halide, a carbonyl or RuO4 too far uphill, by about half of its enthalpy's mean size, so a lack of growth, or etching, may be false even where they agree. This model missed our pass mark against published processes (70% of each outcome right, and temperatures within 50 K, better than guessing their median and 75% in order). So did an earlier version, whose cases guided its changes. It ran at its own doses, on flat faces, and is fitted to no case, but wasn't built blind to any. Growth counted, self-limited or not, at any temperature that the paper tried, unless one foreign solid stayed favoured. The figures are rev-vdW-DF2's. Its new cases are too few for a pass. Of 6 processes that grew the metal, it grew it in 3, but all of those are just old cases with one more dose. In 6 that grew an oxide or a nitride, it grew no metal, but nothing else either. For 7 precursors, its temperatures of decomposition were a mean 219 K from the published ones (42% of the absolute temperature; +162 K with its sign), or 120 K (23%; +40 K) if their carbon can become graphite, against 85 K for guessing their median. Many of the published ones are only upper bounds, and one is disputed. On the old cases, which are no test of the changes, it grew the metal in 19 of the 24 that did (RPBE in 4, and rev-vdW-DF2 in 2 if every adsorbate crowds every other), and wrongly in 3 of the 11 that didn't. It was off by 78 K (16%; +58 K) in 18 lowest reported temperatures of growth, against 47 K for guessing, and by 267 K (50%; +255 K) in 8 of decomposition, or 126 K (24%; +37 K) with graphite, against 86 K. Temperatures outside 50 to 650 °C count as those ends, and without graphite 9 of the 15 precursors didn't decompose below 650 °C. Most of the processes that grew the metal burn the ligands of Ru, Rh or Ir, and none confirms the model's growth from a chloride, or of a silicide or an aluminide. The model also missed our pass mark on published processes for Co, Cu, Ni, Pt, W and four nitrides, with no silicide or aluminide among them. They were listed beforehand, but the model was then changed after runs on closely related cycles, and a few weren't calculated. In rev-vdW-DF2 it grew the metal in 13 of 15 that did (7 if every adsorbate crowds every other, and 4 in RPBE), though two of those were only a Cu precursor's own decomposition. The count stayed at 13 until more of nitrogen's steps were added, which made it 14, but that came after these results had been seen, so the gain is no test. It grew the metal in just 2 of 12 more that had been set aside as poorer tests. It grew a conducting nitride in 2 of 10 that did, and only from 450 °C. Of 28 that gave an oxide, another nitride or nothing, it wrongly grew the conductor in 11 (4 with that crowding), and nothing in 14. With O₂ or O₃ as the only co-reactant, all 12 processes of Co, Cu, Ni and W really gave oxides, but it gave the metal in 7. It was off by a mean 122 K (23% of the absolute temperature; +89 K with its sign) in 11 lowest reported temperatures of growth, most of all on the nitrides, against 79 K for guessing their median. In 11 temperatures of decomposition, many only bounds and none on Cu or Ni, it was off by 264 K (51%; +264 K), or 135 K (26%; +84 K) with graphite, against 66 K. Those figures count as 650 °C the 2 that didn't grow below that, and the 7 that didn't decompose (1 with graphite)."], "members": [{"member": "Si2Cl6 and then H2", "note": "None up to 923 K in rev-vdW-DF2, r²SCAN+rVV10, optB88-vdW and RPBE. "}, {"member": "Si2H6", "note": "None up to 923 K in RPBE. With shared crowding, none. Near or below the simulated amounts of Si*, DFT's layers rebuild the face or react, so their saturation is unsure, and a real face may go on reacting.", "rev-vdW-DF2": 423.0, "r²SCAN+rVV10": 448.0, "optB88-vdW": 423.0}, {"member": "Si3H8", "note": "None up to 923 K in RPBE. With shared crowding, none. Near or below the simulated amounts of Si*, DFT's layers rebuild the face or react, so their saturation is unsure, and a real face may go on reacting.", "rev-vdW-DF2": 423.0, "r²SCAN+rVV10": 448.0, "optB88-vdW": 423.0}, {"member": "SiCl4 and then H2", "note": "None up to 923 K in rev-vdW-DF2, r²SCAN+rVV10, optB88-vdW and RPBE. "}, {"member": "SiH2Cl2", "note": "None up to 923 K in RPBE. With shared crowding, 548 K. In rev-vdW-DF2 at 225 to 400 °C a dose converts or removes nearly all of the main solid in the one layer within reach, so with a deeper reach it might go on. Near or below the simulated amounts of SiCl*, DFT's layers rebuild the face or react, so their saturation is unsure, and a real face may go on reacting.", "rev-vdW-DF2": 423.0, "r²SCAN+rVV10": 448.0, "optB88-vdW": 423.0}, {"member": "SiH2I2", "note": "None up to 923 K in RPBE. With shared crowding, none. In rev-vdW-DF2 at 225 to 400 °C a dose converts or removes nearly all of the main solid in the one layer within reach, so with a deeper reach it might go on.", "rev-vdW-DF2": 423.0, "r²SCAN+rVV10": 448.0, "optB88-vdW": 423.0}, {"member": "SiH3CH3", "note": "None up to 923 K in rev-vdW-DF2, r²SCAN+rVV10, optB88-vdW and RPBE. The cycles already deposit from 723 K in rev-vdW-DF2 (solid SiC), 698 K in r²SCAN+rVV10 (solid SiC) and 623 K in optB88-vdW (solid SiC), and only the favouring of that solid keeps this from counting. How much of it would form wasn't calculated. Near or below the simulated amounts of Si*, DFT's layers rebuild the face or react, so their saturation is unsure, and a real face may go on reacting."}, {"member": "SiH3Cl", "note": "None up to 923 K in RPBE. With shared crowding, none. Near or below the simulated amounts of Si* and SiCl*, DFT's layers rebuild the face or react, so their saturation is unsure, and a real face may go on reacting.", "rev-vdW-DF2": 423.0, "r²SCAN+rVV10": 448.0, "optB88-vdW": 423.0}, {"member": "SiH3N(CH3)2", "note": "None up to 923 K in rev-vdW-DF2, r²SCAN+rVV10, optB88-vdW and RPBE. The cycles already deposit from 723 K in rev-vdW-DF2 (solid SiC), 673 K in r²SCAN+rVV10 (solid SiC) and 548 K in optB88-vdW (solid SiC), and only the favouring of that solid keeps this from counting. How much of it would form wasn't calculated. Near or below the simulated amounts of Si*, DFT's layers rebuild the face or react, so their saturation is unsure, and a real face may go on reacting."}, {"member": "SiH4", "note": "None up to 923 K in RPBE. With shared crowding, none. Near or below the simulated amounts of Si*, DFT's layers rebuild the face or react, so their saturation is unsure, and a real face may go on reacting.", "rev-vdW-DF2": 423.0, "r²SCAN+rVV10": 448.0, "optB88-vdW": 423.0}, {"member": "SiH4 and then H2", "note": "None up to 923 K in RPBE. With shared crowding, none. Near or below the simulated amounts of Si*, DFT's layers rebuild the face or react, so their saturation is unsure, and a real face may go on reacting.", "rev-vdW-DF2": 423.0, "r²SCAN+rVV10": 448.0, "optB88-vdW": 423.0}, {"member": "SiHCl3 and then H2", "note": "None up to 923 K in rev-vdW-DF2, r²SCAN+rVV10, optB88-vdW and RPBE. Up to 400 °C the film is etched as TaCl5 in only some functionals (325 to 350 and 400 °C in rev-vdW-DF2; 300 to 400 °C in optB88-vdW), so that may be their error. Whether the film grows up to 400 °C in rev-vdW-DF2 is reversed if a metal atom can join or leave the film with one halogen, as at a kink. Near or below the simulated amounts of Cl*, DFT's layers rebuild the face or react, so their saturation is unsure, and a real face may go on reacting."}], "agreement": {"margin": 25.0, "all methods": {"on_each_member's_sign": {"agree": 7, "disagree": 0}, "on_each_pair's_order": {"agree": 0, "disagree": 0, "too_close_to_tell": 21}}, "r²SCAN+rVV10 against rev-vdW-DF2": {"on_each_member's_sign": {"agree": 7, "disagree": 0}, "on_each_pair's_order": {"agree": 0, "disagree": 0, "too_close_to_tell": 21}, "mean_difference": 25.0, "mean_absolute_difference_as_percent_of_the_mean_size": 5.9, "mean_absolute_difference_in_changes_between_members_as_percent_of_their_mean_size": null}, "optB88-vdW against rev-vdW-DF2": {"on_each_member's_sign": {"agree": 7, "disagree": 0}, "on_each_pair's_order": {"agree": 0, "disagree": 0, "too_close_to_tell": 21}, "mean_difference": 0.0, "mean_absolute_difference_as_percent_of_the_mean_size": 0.0, "mean_absolute_difference_in_changes_between_members_as_percent_of_their_mean_size": null}}}, {"quantity": "the width of the film's window of self-limited growth up to 400 °C, in K (25 for each temperature in it)", "methods_and_checks": ["Our own mean-field simulations of thermal ALD on one face of the film, every 25 °C from 50 to 650 °C, with rate constants from plane-wave DFT: rev-vdW-DF2's structures and vibrations, and each functional's single points. Doses are 10 Pa of the precursor for 2 s and 100 Pa of each co-reactant for 10 s. optB88-vdW is close kin to rev-vdW-DF2, and RPBE has no dispersion, which can give a molecule a false barrier to landing. The model has only the film's own surface and buries free carbon only where a quantity says so, so it can miss the decomposition that ends a real window. It assumes that by-products never return, so that an uphill cycle can run, that a dose of Si or B limits itself, and that just one layer of a compound film can react in a cycle, and mixes freely. It also assumes that H and a co-reactant's own species don't crowd the precursor's, though in DFT's layers they do. Many windows rest on that, so a note gives rev-vdW-DF2's value with shared crowding where it differs. Each cycle has its own list of steps, whose choice can change a carbon-bearing precursor's growth hundreds of times, and decide whether there is any. A full layer can jam, since a step's products need their whole size in it, which can give a false lack of growth. Growth can be very sensitive to those sizes: making one residue 7% smaller cut one cycle's a hundredfold, and giving fragments that differ only in H their own sizes, in place of one, moved some onsets by over 200 K, in several functionals alike. Growth counts as the film's where it's near its composition, the precursor doesn't go on depositing with its residues, and no one foreign solid stays favoured, with over one atom a nm² of its foreign elements on the face, through all the doses (in unlimited growth, the precursor's) of the last cycle, or of most of the last ones where they swing. One usually is after some dose, so a real film may be impure. Growth doesn't count as self-limited where a longer dose of the precursor, or of a co-reactant with Al or Zn, was found to raise the deposit steeply, to several layers. All four functionals put every checked deposition from a halide, a carbonyl or RuO4 too far uphill, by about half of its enthalpy's mean size, so a lack of growth, or etching, may be false even where they agree. This model missed our pass mark against published processes (70% of each outcome right, and temperatures within 50 K, better than guessing their median and 75% in order). So did an earlier version, whose cases guided its changes. It ran at its own doses, on flat faces, and is fitted to no case, but wasn't built blind to any. Growth counted, self-limited or not, at any temperature that the paper tried, unless one foreign solid stayed favoured. The figures are rev-vdW-DF2's. Its new cases are too few for a pass. Of 6 processes that grew the metal, it grew it in 3, but all of those are just old cases with one more dose. In 6 that grew an oxide or a nitride, it grew no metal, but nothing else either. For 7 precursors, its temperatures of decomposition were a mean 219 K from the published ones (42% of the absolute temperature; +162 K with its sign), or 120 K (23%; +40 K) if their carbon can become graphite, against 85 K for guessing their median. Many of the published ones are only upper bounds, and one is disputed. On the old cases, which are no test of the changes, it grew the metal in 19 of the 24 that did (RPBE in 4, and rev-vdW-DF2 in 2 if every adsorbate crowds every other), and wrongly in 3 of the 11 that didn't. It was off by 78 K (16%; +58 K) in 18 lowest reported temperatures of growth, against 47 K for guessing, and by 267 K (50%; +255 K) in 8 of decomposition, or 126 K (24%; +37 K) with graphite, against 86 K. Temperatures outside 50 to 650 °C count as those ends, and without graphite 9 of the 15 precursors didn't decompose below 650 °C. Most of the processes that grew the metal burn the ligands of Ru, Rh or Ir, and none confirms the model's growth from a chloride, or of a silicide or an aluminide. The model also missed our pass mark on published processes for Co, Cu, Ni, Pt, W and four nitrides, with no silicide or aluminide among them. They were listed beforehand, but the model was then changed after runs on closely related cycles, and a few weren't calculated. In rev-vdW-DF2 it grew the metal in 13 of 15 that did (7 if every adsorbate crowds every other, and 4 in RPBE), though two of those were only a Cu precursor's own decomposition. The count stayed at 13 until more of nitrogen's steps were added, which made it 14, but that came after these results had been seen, so the gain is no test. It grew the metal in just 2 of 12 more that had been set aside as poorer tests. It grew a conducting nitride in 2 of 10 that did, and only from 450 °C. Of 28 that gave an oxide, another nitride or nothing, it wrongly grew the conductor in 11 (4 with that crowding), and nothing in 14. With O₂ or O₃ as the only co-reactant, all 12 processes of Co, Cu, Ni and W really gave oxides, but it gave the metal in 7. It was off by a mean 122 K (23% of the absolute temperature; +89 K with its sign) in 11 lowest reported temperatures of growth, most of all on the nitrides, against 79 K for guessing their median. In 11 temperatures of decomposition, many only bounds and none on Cu or Ni, it was off by 264 K (51%; +264 K), or 135 K (26%; +84 K) with graphite, against 66 K. Those figures count as 650 °C the 2 that didn't grow below that, and the 7 that didn't decompose (1 with graphite)."], "members": [{"member": "Si2Cl6 and then H2", "rev-vdW-DF2": 0.0, "r²SCAN+rVV10": 0.0, "optB88-vdW": 0.0, "RPBE": 0.0}, {"member": "Si2H6", "note": "With shared crowding, 0 K. Near or below the simulated amounts of Si*, DFT's layers rebuild the face or react, so their saturation is unsure, and a real face may go on reacting.", "RPBE": 0.0}, {"member": "Si3H8", "note": "With shared crowding, 0 K. Near or below the simulated amounts of Si*, DFT's layers rebuild the face or react, so their saturation is unsure, and a real face may go on reacting.", "RPBE": 0.0}, {"member": "SiCl4 and then H2", "rev-vdW-DF2": 0.0, "r²SCAN+rVV10": 0.0, "optB88-vdW": 0.0, "RPBE": 0.0}, {"member": "SiH2Cl2", "note": "With shared crowding, 150 K. In rev-vdW-DF2 at 225 to 400 °C a dose converts or removes nearly all of the main solid in the one layer within reach, so with a deeper reach it might go on. Near or below the simulated amounts of SiCl*, DFT's layers rebuild the face or react, so their saturation is unsure, and a real face may go on reacting.", "RPBE": 0.0}, {"member": "SiH2I2", "note": "With shared crowding, 0 K. In rev-vdW-DF2 at 225 to 400 °C a dose converts or removes nearly all of the main solid in the one layer within reach, so with a deeper reach it might go on.", "RPBE": 0.0}, {"member": "SiH3CH3", "note": "Near or below the simulated amounts of Si*, DFT's layers rebuild the face or react, so their saturation is unsure, and a real face may go on reacting.", "rev-vdW-DF2": 0.0, "r²SCAN+rVV10": 0.0, "optB88-vdW": 0.0, "RPBE": 0.0}, {"member": "SiH3Cl", "note": "With shared crowding, 0 K. Near or below the simulated amounts of Si* and SiCl*, DFT's layers rebuild the face or react, so their saturation is unsure, and a real face may go on reacting.", "RPBE": 0.0}, {"member": "SiH3N(CH3)2", "note": "Near or below the simulated amounts of Si*, DFT's layers rebuild the face or react, so their saturation is unsure, and a real face may go on reacting.", "rev-vdW-DF2": 0.0, "r²SCAN+rVV10": 0.0, "optB88-vdW": 0.0, "RPBE": 0.0}, {"member": "SiH4", "note": "With shared crowding, 0 K. Near or below the simulated amounts of Si*, DFT's layers rebuild the face or react, so their saturation is unsure, and a real face may go on reacting.", "RPBE": 0.0}, {"member": "SiH4 and then H2", "note": "With shared crowding, 0 K. Near or below the simulated amounts of Si*, DFT's layers rebuild the face or react, so their saturation is unsure, and a real face may go on reacting.", "RPBE": 0.0}, {"member": "SiHCl3 and then H2", "note": "Up to 400 °C the film is etched as TaCl5 in only some functionals (325 to 350 and 400 °C in rev-vdW-DF2; 300 to 400 °C in optB88-vdW), so that may be their error. Whether the film grows up to 400 °C in rev-vdW-DF2 is reversed if a metal atom can join or leave the film with one halogen, as at a kink. Near or below the simulated amounts of Cl*, DFT's layers rebuild the face or react, so their saturation is unsure, and a real face may go on reacting.", "rev-vdW-DF2": 0.0, "r²SCAN+rVV10": 0.0, "optB88-vdW": 0.0, "RPBE": 0.0}]}]}